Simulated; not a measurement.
{"property": "how strain changes a point defect's energies", "host": "α-Al2O3", "formula": "Al2O3", "defect": "F on a site of O paired with Mg on a site of Al", "symbol": "F_O–Mg_Al", "method": "Plane-wave PAW DFT in our DFT code, in a supercell of 190 sites with one k-point away from Γ, Gaussian smearing of 0.01 eV and no symmetry, at 0 K and without vibrations, dispersion or spin–orbit coupling. Each charge starts from its own lowest site, structure and spin, which a search of many sites, rebonded shapes and random moves had found in r²SCAN and HSE06, without strain and with an older build. HSE06 relaxed the atoms to 0.005 eV/Å without strain, and to 0.01 at each strain of the series. DD-r²SCAN, r²SCAN and HSEsol each moved the atoms again, without strain. Each method has its own lattice and elastic constants, and its cutoff's middle is 510 eV in HSE06, 570 eV in DD-r²SCAN, 570 eV in r²SCAN and 570 eV in HSEsol. DD-r²SCAN is a dielectric-dependent global hybrid on r²SCAN, whose 32.2% of exact exchange is the inverse of r²SCAN's optical permittivity. G₀W₀ gives only the slope of the host's gap, on r²SCAN's orbitals and lattice and among 4×4×4 k-points. Each relaxed cell was searched for lower electronic states, with an open shell's net spin held. A strained one starts from the unstrained structure and magnetic order, so another form may come lower under strain. Dipoles come from the stress less the perfect supercell's, averaged over the defect's own symmetry. Charged formation energies have Kumagai and Oba's correction, with r²SCAN's static permittivity and its slope in the strain. Their dipoles take the band edge's own slope, in place of the program's estimated offset.", "known_error": "Against measurements, and as a share of their mean size, HSE06 missed the volumes of 12 dopants in Si, Ge, GaAs and diamond by 20% on average, the pressure shifts of 16 levels in Si, Ge, GaAs and InP by 19%, and the traceless dipoles of 6 defects in Si and diamond by 26%, with every clear sign right. Most of those levels' shifts are largely the band's own. No other host was checked, and so no oxide or nitride.", "definitions": "Strain and stress are positive in tension. The conventional cell's a lies along x and its b in the plane of x and y, and tensors are listed as xx, yy, zz, yz, xz and xy. The elastic dipole is minus the formation energy's slope in the strain, with the atoms' chemical potentials fixed. The relaxation volume is that energy's slope in the pressure, where 1 Å³ is 6.24 meV/GPa. It's the crystal's change of volume at a fixed number of sites. An atom's listed neighbours are only its nearest, and may leave out bonds that are over about a tenth longer. A charged defect's values depend on where its electrons go, and have the Fermi level tied to the valence band's top unless they name the conduction band. Where a strain splits either edge, dipoles and slopes take its mean, while the series takes the highest valence state and the lowest conduction one. Under biaxial strain the crystal is a film on the named plane with a free face, and under uniaxial stress a bar along the named direction with free sides, both by linear elasticity. Slopes are for the printed orientation under each equivalent plane or direction. The series takes at each sign the one that lowers the energy most, as if the defect could turn. Each charge is oriented and turned by itself, so the difference of two charges' printed slopes needn't be a level's. The values hold only for the printed form and its copies under the host's symmetry. Any form on an unlike site or along an unlike bond wasn't strained, though it can lie close in energy and have slopes of the other sign.", "notes": ["At the charge -2: In the search this pair lay above its separated parts at every Fermi level, so it isn't bound, and would last only while they can't move.", "All the methods share a supercell and k-point that needn't have the host's symmetry. Where an unpaired electron has nearly equal orbitals to choose from, that can pick one or turn the dipole.", "r²SCAN has no value for the charge +1, since its spin was shared out differently."], "host_crystal": {"space_group": "R-3c", "a_b_c_Å": {"HSE06": [4.753, 4.753, 12.98], "DD-r²SCAN": [4.719, 4.719, 12.89], "r²SCAN": [4.759, 4.759, 12.996], "HSEsol": [4.73, 4.73, 12.906]}, "volume_per_atom_Å3": {"HSE06": 8.46, "DD-r²SCAN": 8.29, "r²SCAN": 8.5, "HSEsol": 8.34}, "bulk_modulus_GPa": {"HSE06": 258, "DD-r²SCAN": 277, "r²SCAN": 255, "HSEsol": 266}, "elastic_constants_in_HSE06_GPa": {"C11": 500, "C12": 166, "C13": 121, "C14": 21, "C24": -21, "C33": 503, "C44": 150, "C56": 21, "C66": 167}, "band_gap_eV": {"HSE06": 8.17, "DD-r²SCAN": 10.51, "r²SCAN": 7.15, "HSEsol": 8.29}, "gap_under_pressure_meV_per_GPa": {"HSE06": 51.3, "DD-r²SCAN": 50.2, "r²SCAN": 49.6, "HSEsol": 49.6, "G₀W₀": 56.8}, "dipole_to_add_per_unit_charge_for_the_conduction_band_in_HSE06_eV": [17.6, 17.6, 5.3, 0.0, 0.0, 0.0]}, "states": [{"charge": 1, "net_spin_μB": 1, "structure_in_HSE06": {"point_group_within_0.04_Å": "1", "in_words": "One Mg has 4 O at 1.92 to 2.05 Å, 1 F at 1.93 Å, 1 O at 2.24 Å and 1 Al at 2.73 Å, and lies on a site of Al, which in the perfect crystal has 6 neighbours at a mean 1.91 Å. One F has 1 Al at 1.88 Å, 1 Mg at 1.93 Å and 2 Al at 2.06 to 2.17 Å, and lies on a site of O, which in the perfect crystal has 4 neighbours at a mean 1.91 Å. The largest moments, in μB, are 0.61 on O.", "nearest_atoms_Å": ["Mg 0.43 -0.75 0.42", "F -0.43 0.75 -0.42", "Al 0.52 2.11 -1.30", "O -0.30 -2.33 -0.38", "O 2.19 -0.64 -0.37", "O -1.03 -0.72 1.84", "O 1.21 0.50 1.85", "Al -2.01 0.65 -1.75", "Al -2.02 0.62 1.06", "O 1.23 -2.17 1.96", "Al 0.44 -0.69 3.15"]}, "Bader_charges_and_volumes_in_HSE06": "Mg +1.75 e and 4.3 Å³; F -0.94 e and 10.5 Å³; the perfect host's Al +2.59 e and 3.1 Å³; the perfect host's O -1.72 e and 12.0 Å³", "elastic_dipole_eV": {"HSE06": [9.2, 5.9, 13.4, 1.5, -0.9, 1.0], "DD-r²SCAN": [9.0, 7.0, 14.4, 1.3, 0.8, 0.0], "HSEsol": [9.0, 5.8, 13.1, 1.7, -1.5, 1.4]}, "relaxation_volume_Å3": {"HSE06": 6.0, "DD-r²SCAN": 5.9, "HSEsol": 5.7}, "relaxation_volume_with_the_Fermi_level_at_the_conduction_band_Å3": {"HSE06": 14.2, "DD-r²SCAN": 14.0, "HSEsol": 13.6}, "slopes_of_the_formation_energy": {"meV_per_%_of_biaxial_strain": {"(0 0 1)": {"HSE06": -86, "DD-r²SCAN": -91, "HSEsol": -82}}, "meV_per_%_of_strain_under_uniaxial_stress": {"[1 0 0]": {"HSE06": -49, "DD-r²SCAN": -43, "HSEsol": -47}, "[0 1 0]": {"HSE06": -8, "DD-r²SCAN": -27, "HSEsol": -2}, "[1 1 0]": {"HSE06": -34, "DD-r²SCAN": -26, "HSEsol": -38}}}}, {"charge": 0, "net_spin_μB": 0, "structure_in_HSE06": {"point_group_within_0.1_Å": "1", "in_words": "One Mg has 5 O at 1.93 to 2.07 Å, 1 F at 1.98 Å and 3 Al at 2.63 to 2.77 Å, and lies on a site of Al, which in the perfect crystal has 6 neighbours at a mean 1.91 Å. One F has 1 Al at 1.88 Å, 1 Mg at 1.98 Å and 2 Al at 2.06 to 2.17 Å, and lies on a site of O, which in the perfect crystal has 4 neighbours at a mean 1.91 Å.", "nearest_atoms_Å": ["Mg 0.46 -0.76 0.44", "F -0.46 0.76 -0.44", "Al 0.49 2.13 -1.31", "O -0.35 -2.29 -0.42", "O 2.17 -0.57 -0.43", "O 1.15 -2.03 1.85", "O 1.17 0.58 1.82", "Al -2.03 0.68 -1.77", "O -1.09 -0.68 1.81", "Al -2.04 0.65 1.03", "Al 0.42 -0.70 3.07", "Al 0.41 -3.44 0.94", "Al 2.78 0.65 0.93"]}, "Bader_charges_and_volumes_in_HSE06": "Mg +1.75 e and 4.2 Å³; F -0.94 e and 10.6 Å³", "elastic_dipole_eV": {"HSE06": [9.7, 6.4, 7.4, -0.9, -1.0, 0.9], "DD-r²SCAN": [9.8, 6.4, 7.4, -0.9, -1.0, 0.9], "r²SCAN": [9.4, 6.1, 7.1, -0.9, -0.9, 0.9], "HSEsol": [9.5, 6.3, 7.1, -0.9, -0.9, 0.9]}, "relaxation_volume_Å3": {"HSE06": 4.9, "DD-r²SCAN": 4.5, "r²SCAN": 4.7, "HSEsol": 4.6}, "slopes_of_the_formation_energy": {"meV_per_%_of_biaxial_strain": {"(0 0 1)": {"HSE06": -125, "DD-r²SCAN": -126, "r²SCAN": -121, "HSEsol": -122}}, "meV_per_%_of_strain_under_uniaxial_stress": {"[1 0 0]": {"HSE06": -67, "DD-r²SCAN": -68, "r²SCAN": -66, "HSEsol": -65}, "[0 1 0]": {"HSE06": -20, "DD-r²SCAN": -21, "r²SCAN": -19, "HSEsol": -21}, "[1 1 0]": {"HSE06": -44, "DD-r²SCAN": -45, "r²SCAN": -43, "HSEsol": -43}}}}, {"charge": -2, "net_spin_μB": 0, "structure_in_HSE06": {"point_group_within_0.1_Å": "1", "in_words": "One Mg has 3 O at 1.97 to 2.07 Å, 1 F at 2.02 Å, 2 O at 2.26 to 2.33 Å and 2 Al at 2.72 to 2.77 Å, and lies 0.22 Å from a site of Al, which in the perfect crystal has 6 neighbours at a mean 1.91 Å. One F lies between the sites, with 1 Al at 1.78 Å and 1 Mg at 2.02 Å. A site of O, which in the perfect crystal has 4 neighbours at a mean 1.91 Å, is empty, with 1 Mg at 1.66 Å and 3 Al at 1.79 to 1.98 Å from its middle. The host's other largest moves are O by 0.36 Å.", "nearest_atoms_Å": ["Mg 0.32 -1.09 0.17", "F 0.18 0.91 0.34", "Al 0.37 1.52 -1.32", "Al -1.86 0.16 -1.80", "O 2.17 -1.04 -0.53", "O -0.36 -2.79 -0.55", "Al -2.00 0.18 0.78", "O -1.08 -1.14 1.69", "O 1.38 0.02 1.93", "O 1.16 -2.51 1.72", "Al 0.45 -1.21 2.93"]}, "Bader_charges_and_volumes_in_HSE06": "Mg +1.72 e and 4.6 Å³; F -1.01 e and 9.3 Å³", "elastic_dipole_eV": {"HSE06": [27.5, 24.8, 4.7, -0.2, -0.6, -0.3], "DD-r²SCAN": [28.4, 24.8, 4.5, -0.2, -0.4, -0.9], "r²SCAN": [27.1, 24.2, 4.3, -0.2, -0.5, -0.5], "HSEsol": [27.0, 24.2, 3.9, -0.1, -0.7, -0.8]}, "relaxation_volume_Å3": {"HSE06": 11.5, "DD-r²SCAN": 10.9, "r²SCAN": 11.3, "HSEsol": 10.8}, "relaxation_volume_with_the_Fermi_level_at_the_conduction_band_Å3": {"HSE06": -4.9, "DD-r²SCAN": -5.2, "r²SCAN": -4.6, "HSEsol": -5.1}, "slopes_of_the_formation_energy": {"meV_per_%_of_biaxial_strain": {"(0 0 1)": {"HSE06": -501, "DD-r²SCAN": -511, "r²SCAN": -493, "HSEsol": -493}}, "meV_per_%_of_strain_under_uniaxial_stress": {"[1 0 0]": {"HSE06": -193, "DD-r²SCAN": -204, "r²SCAN": -193, "HSEsol": -192}, "[0 1 0]": {"HSE06": -169, "DD-r²SCAN": -178, "r²SCAN": -170, "HSEsol": -172}, "[1 1 0]": {"HSE06": -165, "DD-r²SCAN": -159, "r²SCAN": -159, "HSEsol": -156}}}}], "levels": [{"transition": "(+1/0)", "above_the_valence_band_eV": {"HSE06": 0.3, "DD-r²SCAN": 1.28, "HSEsol": 0.26}, "growth_of_its_distance_from_the_valence_band_meV_per_GPa": {"HSE06": -7, "DD-r²SCAN": -9, "HSEsol": -7}, "growth_of_its_distance_from_the_conduction_band_meV_per_GPa": {"HSE06": 58, "DD-r²SCAN": 59, "HSEsol": 56}}, {"transition": "(0/-2)", "notes": ["In r²SCAN it lies outside the gap."], "above_the_valence_band_eV": {"HSE06": 7.99, "DD-r²SCAN": 9.35, "r²SCAN": 7.22, "HSEsol": 8.02}, "growth_of_its_distance_from_the_valence_band_meV_per_GPa": {"HSE06": 21, "DD-r²SCAN": 20, "r²SCAN": 21, "HSEsol": 19}, "growth_of_its_distance_from_the_conduction_band_meV_per_GPa": {"HSE06": 30, "DD-r²SCAN": 31, "r²SCAN": 29, "HSEsol": 30}}], "agreement_of_the_methods": "Each of the defect's volumes and slopes has 3 to 4 methods. Of the 21 that aren't close to zero, they agree on every sign, and their range is a median 6% of the largest size. They agree on the order of the charges' volumes. With r²SCAN in VASP at 600 eV, on the same lattice, elastic constants and k-points, the relaxation volume of the charge 0 is 4.7 Å³ against 4.7, which differs by 0% of the host's volume per atom. Its dipole's components change by up to 0.1 eV and its principal values by 0.1, of at most 10.1.", "series_in_HSE06": {"hydrostatic_pressure": {"volume_change_%": [-1.5, 0.0, 1.5], "pressure_GPa": [3.99, 0.0, -3.74], "band_gap_eV": [8.369, 8.17, 7.973], "charge_+1": {"change_in_formation_energy_meV": [143, 0, -144], "the_same_at_the_conduction_band_meV": [342, 0, -341], "mean_distance_from_Mg_to_its_4_nearest_O_Å": [1.974, 1.986, 1.998], "mean_distance_from_F_to_its_2_nearest_Al_Å": [1.96, 1.969, 1.978]}, "charge_0": {"change_in_formation_energy_meV": [116, 0, -118], "mean_distance_from_Mg_to_its_5_nearest_O_Å": [1.99, 2.001, 2.013], "mean_distance_from_F_to_its_2_nearest_Al_Å": [1.962, 1.972, 1.981]}, "charge_-2": {"change_in_formation_energy_meV": [270, 0, -275], "mean_distance_from_Mg_to_its_3_nearest_O_Å": [1.991, 2.004, 2.019], "mean_distance_from_F_to_its_1_nearest_Al_Å": [1.78, 1.776, 1.764]}, "(+1/0)_above_the_valence_band_eV": [0.274, 0.3, 0.327], "(0/-2)_above_the_valence_band_eV": [8.065, 7.988, 7.91]}, "biaxial_strain_on_(0 0 1)": {"strain_%": [-2.0, -1.0, 0.0, 1.0, 2.0], "stress_GPa": [-13.01, -6.29, 0.0, 5.88, 11.37], "volume_change_per_unit_strain": 1.52, "band_gap_eV": [8.594, 8.408, 8.17, 7.843, 7.519], "rise_of_the_valence_top_beyond_its_mean_slope_meV": [222, 88, 0, -2, -6], "charge_+1": {"change_in_formation_energy_meV": [365, 167, 0, -93, -200], "the_same_at_the_conduction_band_meV": [789, 405, 0, -420, -851], "mean_distance_from_Mg_to_its_4_nearest_O_Å": [1.96, 1.973, 1.986, 1.999, 2.013], "mean_distance_from_F_to_its_2_nearest_Al_Å": [1.941, 1.955, 1.969, 1.982, 1.996]}, "charge_0": {"change_in_formation_energy_meV": [238, 122, 0, -128, -262], "mean_distance_from_Mg_to_its_5_nearest_O_Å": [1.976, 1.988, 2.001, 2.015, 2.028], "mean_distance_from_F_to_its_2_nearest_Al_Å": [1.946, 1.959, 1.972, 1.985, 1.998]}, "charge_-2": {"change_in_formation_energy_meV": [452, 295, 0, -518, -1102], "mean_distance_from_Mg_to_its_3_nearest_O_Å": [1.97, 1.985, 2.004, 2.032, 2.05], "mean_distance_from_F_to_its_1_nearest_Al_Å": [1.839, 1.806, 1.776, 1.722, 1.702]}, "(+1/0)_above_the_valence_band_eV": [0.173, 0.255, 0.3, 0.265, 0.238], "(0/-2)_above_the_valence_band_eV": [8.095, 8.075, 7.988, 7.793, 7.568], "notes": ["At +2%, (0/-2) lies in the conduction band, so the charge -2 isn't stable in the gap there, though the supercell holds it."]}, "uniaxial_stress_along_[1 0 0]_unless_another_is_named": {"strain_%": [-1.0, 0.0, 1.0], "stress_GPa": [-4.3, 0.0, 4.23], "volume_change_per_unit_strain": 0.53, "band_gap_eV": [8.242, 8.17, 8.053], "rise_of_the_valence_top_beyond_its_mean_slope_meV": [40, 0, 0], "charge_+1": {"direction": ["[0 1 0]", null, "[1 0 0]"], "change_in_formation_energy_meV": [40, 0, -51], "the_same_at_the_conduction_band_meV": [112, 0, -168], "mean_distance_from_Mg_to_its_4_nearest_O_Å": [1.983, 1.986, 1.991], "mean_distance_from_F_to_its_2_nearest_Al_Å": [1.965, 1.969, 1.975]}, "charge_0": {"direction": ["[0 1 0]", null, "[1 0 0]"], "change_in_formation_energy_meV": [20, 0, -70], "mean_distance_from_Mg_to_its_5_nearest_O_Å": [1.999, 2.001, 2.007], "mean_distance_from_F_to_its_2_nearest_Al_Å": [1.967, 1.972, 1.979]}, "charge_-2": {"direction": ["[1 1 0]", null, "[1 0 0]"], "change_in_formation_energy_meV": [63, 0, -198], "mean_distance_from_Mg_to_its_3_nearest_O_Å": [1.992, 2.004, 2.015], "mean_distance_from_F_to_its_1_nearest_Al_Å": [1.803, 1.776, 1.76]}, "(+1/0)_above_the_valence_band_eV": [0.281, 0.3, 0.282], "(0/-2)_above_the_valence_band_eV": [8.01, 7.988, 7.924]}}, "run_times": ["HSE06 relaxation and search for lower states of the perfect supercell, in our DFT code (190 atoms): 35 s on one H200.", "HSE06 relaxation and search for lower states, in our DFT code, 3 runs (190 atoms): 31 to 41 s each on one H100.", "HSE06 relaxations and searches for lower states under strain of the perfect supercell, in our DFT code (190 atoms): 43 s on one H100.", "HSE06 relaxations and searches for lower states under strain of the perfect supercell, in our DFT code, 4 runs (190 atoms): 38 to 74 s each on one H200.", "HSE06 relaxations and searches for lower states under strain, in our DFT code, 3 runs (190 atoms): 192 to 241 s each on one H100.", "DD-r²SCAN relaxation and search for lower states of the perfect supercell, in our DFT code (190 atoms): 36 s on one H200.", "DD-r²SCAN relaxation and search for lower states, in our DFT code, 3 runs (190 atoms): 43 to 72 s each on one H100.", "r²SCAN relaxation and search for lower states of the perfect supercell, in our DFT code (190 atoms): 118 s on 8 vCPUs (AMD EPYC).", "r²SCAN relaxation and search for lower states, in our DFT code, 3 runs (190 atoms): 186 to 452 s each on 8 vCPUs (Intel Xeon).", "HSEsol relaxation and search for lower states of the perfect supercell, in our DFT code (190 atoms): 35 s on one H200.", "HSEsol relaxation and search for lower states, in our DFT code, 3 runs (190 atoms): 37 to 47 s each on one H100."]}